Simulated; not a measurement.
{"formula": "Rb6AlP3", "space_group": "P2_1/m", "property": "relaxed structure and formation energy", "method": {"name": "r²SCAN+rVV10", "program": "dft"}, "notes": ["A learned potential took the relaxation's first steps, and DFT finished it. No distortion of lower symmetry was looked for, except any that an order of spins or orbitals brings, so the crystal may be unstable against one.", "The hull is built from a list of measured and predicted phases of these elements, in the same method. Most of those were relaxed by a learned potential and then loosely by DFT, which in a few left the potential's cell as it was.", "A label such as Rb1 counts that element's sites, in the structure's order.", "The formation energy is relative to bcc Rb, fcc Al and black P (measured enthalpies usually start from red P or else from white P, which lies higher).", "Our list of phases has no other structure of this formula, so none was compared."], "caution": "Some of these results are doubtful; see the notes after them.", "values": {"formation_energy_eV_per_atom": -0.518, "energy_above_hull_meV_per_atom": 0, "cohesive_energy_eV_per_atom": 2.45, "band_gap_eV": 0.93, "gap_is_direct": false, "least_direct_gap_eV": 1.04, "density_g_per_cm3": 3.31, "volume_Å3_per_atom": 31.75, "magnetic_order": "none", "dimensions_of_bonding": 3, "is_polar": false, "nearest_neighbours_Å": {"Al–P": 2.32, "Rb–Rb": 3.33, "Rb–P": 3.39}, "neighbours": {"Rb1": "6 Rb (4 at 3.38 to 3.54 and 2 at 4.02 to 4.32 Å), 6 P at 3.50 to 3.93 Å and 3 Al (2 at 3.82 and 1 at 4.15 Å) [distorted RbP₆ trigonal prism]", "Rb2": "6 Rb (5 at 3.33 to 3.80 and 1 at 4.32 Å), 6 P at 3.53 to 3.93 Å and 3 Al (2 at 3.85 and 1 at 4.07 Å) [distorted RbP₆ trigonal prism]", "Rb3": "4 P (1 at 3.41, 2 at 3.45 and 1 at 3.56 Å) and 7 Rb at 3.54 to 4.03 Å [RbP₄ tetrahedron, angles 99 to 117°]", "Rb4": "7 Rb at 3.45 to 4.02 Å, 5 P (1 at 3.50, 2 at 3.63 and 2 at 3.69 Å) and 2 Al at 3.57 Å", "Rb5": "7 Rb at 3.45 to 4.03 Å, 5 P (2 at 3.48, 2 at 3.50 and 1 at 3.87 Å) and 1 Al at 4.04 Å [distorted RbP₅ trigonal bipyramid]", "Rb6": "4 P (2 at 3.39, 1 at 3.49 and 1 at 3.88 Å) and 7 Rb at 3.49 to 3.99 Å", "Al": "3 P (1 at 2.32, 1 at 2.33 and 1 at 2.38 Å) and 6 Rb (2 at 3.57, 2 at 3.82 and 2 at 3.85 Å) [AlP₃ trigonal plane]", "P1, P2 and P3": "1 Al at 2.32 to 2.38 Å and 10 Rb at 3.39 to 3.93 Å"}, "lowest_mixture_of_other_formulas": [{"formula": "Rb3AlP2", "space_group": "P2_1/c", "share_of_atoms": 0.6, "formation_energy_eV_per_atom": -0.6, "structure_is_by_analogy": true}, {"formula": "Rb3P", "space_group": "P6_3/mmc", "share_of_atoms": 0.4, "formation_energy_eV_per_atom": -0.301, "structure_is_by_analogy": true}], "energy_above_that_mixture_meV_per_atom": -38}, "structure": {"cell": {"a": 9.739, "b": 5.848, "c": 11.35, "beta": 100.82}, "sites": [["Rb", "2e", 0.039, 0.25, 0.0732], ["Rb", "2e", 0.0551, 0.25, 0.4564], ["Rb", "2e", 0.3666, 0.25, 0.9809], ["Rb", "2e", 0.3878, 0.25, 0.3274], ["Rb", "2e", 0.403, 0.25, 0.6333], ["Rb", "2e", 0.7553, 0.25, 0.2211], ["Al", "2e", 0.825, 0.25, 0.721], ["P", "2e", 0.0673, 0.25, 0.7699], ["P", "2e", 0.687, 0.25, 0.8729], ["P", "2e", 0.7139, 0.25, 0.5203]], "relaxed_in": "r²SCAN+rVV10", "before_relaxation": {"source": "a guess, made by putting other elements into another crystal's structure, and relaxing or resizing it with learned potentials", "space_group": "P2_1/m", "cell": {"a": 9.95, "b": 5.858, "c": 11.463, "beta": 101.04}, "sites": [["Rb", "2e", 0.0355, 0.25, 0.0732], ["Rb", "2e", 0.063, 0.25, 0.4642], ["Rb", "2e", 0.3624, 0.25, 0.9792], ["Rb", "2e", 0.3849, 0.25, 0.3252], ["Rb", "2e", 0.413, 0.25, 0.6331], ["Rb", "2e", 0.7636, 0.25, 0.2295], ["Al", "2e", 0.8237, 0.25, 0.7205], ["P", "2e", 0.061, 0.25, 0.7704], ["P", "2e", 0.688, 0.25, 0.8708], ["P", "2e", 0.7144, 0.25, 0.5203]]}}, "notes_on_the_results": {"notes": ["No moments survive from a start with parallel spins.", "The band gap is indirect, from the zone-boundary point k = (0.5, 0, 0) to Γ. The least direct gap lies at Γ. Here k is in the reciprocal axes of the conventional cell.", "At its size, the gap in r²SCAN+rVV10 is typically 20 to 40% too narrow, by our tests, and can be under half the real one."], "on_the_method": {"known_error": "On compounds with a large volume per atom in our tests, it missed measured formation enthalpies by 0.06 eV per atom and volumes by 1.7% on average. Its competing phases and elements may have used any of our builds. Put on one zero, their energies agreed within 0.13 meV per atom in nine of ten, but about one magnetic run in fifty ended in another state."}}, "run_times": {"relaxation_and_ground_state": ["The learned potential PET-MAD, first guess at the structure, which DFT may not use (20 atoms): 13 s on 4 vCPUs (AMD EPYC).", "r²SCAN+rVV10 single point, 2 runs (20 atoms): 5 s (18 k-points, spin-polarised) and 12 s (72 k-points) on 16 vCPUs.", "r²SCAN+rVV10 relaxation (20 atoms, 32 k-points, 6 steps): 18 s on 16 vCPUs (Intel Xeon).", "r²SCAN+rVV10 single point with band energies, 3 runs (20 atoms, 48 k-points): from 4 s (bands at 9 k-points) to 13 s (bands at 93 k-points) on 16 vCPUs (AMD EPYC), summing to 22 s.", "Together these used 16 vCPU-minutes."]}}